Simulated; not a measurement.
{"subject": "Diffusion of H as an interstitial along the Σ5 (210)[001] symmetric tilt boundary of Al3Sc (L12)", "series": ["Interstitials diffusing along the Σ5 (210)[001] symmetric tilt boundary of Al3Sc (L12), in which the moving element changes", "Diffusion of H as an interstitial along grain boundaries of Al3Sc (L12), in which the boundary changes"], "method": "Plane-wave PAW r²SCAN, at a cutoff of 510 eV, with no spin–orbit coupling, zero-point energy, tunnelling or entropy. The periodic cell has 168 sites and one defect, 9.1 Å from its images. Its size is fixed, as are the atoms at its second boundary, 13.2 Å away. The perfect crystal's cell has 108 sites, and meshes that are about as dense. A learned potential proposed the defect's forms and the hops between them, some of several atoms at once, within about 4.5 Å of the boundary. An optimiser of ours then relaxed on r²SCAN's forces the forms that might be lowest, and the forms and saddles of the lowest routes, aiming at 0.03 eV/Å, on 3 k-points and with a Gaussian smearing of 0.25 eV. Those runs had no spin. Hops in which atoms pass from site to site in a ring round the cell, or that take an antisite about half its width from the rest of the defect, were left out. Each relaxed hop was traced from end to end, in steps that move no atom by more than about 0.7 Å, so a short one may have no points but its ends and its top. No frequencies were calculated. Each energy is a single point on 18 k-points, with a search for lower electronic states, extrapolated from a smearing of 0.15 eV. There the program solves a few k-points and interpolates to the rest, and the search's trials take a coarser mesh. The other methods are such single points on r²SCAN's deciding structures, on 18 k-points, scaled to their own volume of Al3Sc: PBEsol (480 eV, lengths × 0.9961) and RPBE (480 eV, lengths × 1.0128). Lengths, charges and moments are r²SCAN's. A route is a chain of hops that carries H on without end, at least partly along the named direction, and its migration barrier is its highest point over that defect's lowest form. Each migration barrier counts from the lowest state in its own cell, so where the boundary binds the mover it can have a higher one than the crystal and still carry more.", "known_errors": "In random cases without a gap, a second search, twice as hard and on another potential, changed the easiest direction's value by 0.03 eV on average (2% of the mean value), and by over 0.1 eV in 4 of 32, and the other direction's by 0.02 eV on average (1% of the mean value), and by over 0.1 eV in 3 of 32. In tests, mostly of metals' grain boundaries, a new search in a cell of about twice the area changed the easiest direction's value by 0.15 eV on average (8% of the mean value), and by over 0.1 eV in 7 of 12, and the other direction's by 0.13 eV on average (6% of the mean value), and by over 0.1 eV in 3 of 11. One ordered boundary or interface at 0 K isn't a real one, which is more disordered and has many routes.", "lab_check": "Too few measurements could be compared to pass or fail our migration barriers in conducting compounds. The mean error of r²SCAN was 1.56 eV for 3 loosely measured activation energies of guests in films of TiN (205% of their size, with all of ours too high). Such measurements disagree widely, and a film may have open gaps between its grains.", "clean_boundary": {"method": "r²SCAN", "crystal": "L12", "sigma": 5, "disorientation_deg": 36.87, "energy_J_m2": 0.9, "excess_volume_A": 0.41, "work_of_separation_J_m2": 2.28, "roomiest_hole_radius_A": 2.34, "roomiest_hole_radius_in_the_bulk_A": 2.04, "repeat_in_coincidence_cells": 1, "found_by": "A search of 1,721 trials on interatomic potentials, ranked by the learned PET-MAD, varied the grains' slide, the boundary's number of atoms and its repeat, at the crystal's composition. r²SCAN relaxed the lowest candidates, and this is the lowest of those that ended soundly, or the simplest that ties with it. Another form lies within 3% of its energy."}, "in_the_perfect_crystal": [{"defect": "H as an interstitial", "searched": {"PET-MAD": {"starts": 29, "forms": 3, "paths": 35}, "r²SCAN": {"forms": 2, "paths": 2, "further_tops_looked_at": 2}}, "forms": [{"form": "A", "H": {"neighbours_A": {"Al": [1.8, 1.81], "Sc": [2.07, 2.08]}, "next_atom_beyond_those_A": 2.59, "Voronoi_volume_A3": 9.4, "Bader_charge_e": -1.1}, "over_the_lowest_form_eV": {"r²SCAN": 0.0}}, {"form": "B", "H": {"neighbours_A": {"Al": [1.83, 1.84, 1.84], "Sc": [1.92]}, "next_atom_beyond_those_A": 3.21, "Voronoi_volume_A3": 10.1, "Bader_charge_e": -1.16}, "over_the_lowest_form_eV": {"r²SCAN": 0.0}}], "main_hops": [{"hop": 1, "between_forms": ["A", "A"], "atoms_that_move_A": [["H", 0.9]], "H_at_the_top": {"neighbours_A": {"Al": [1.84, 2.13, 2.14, 2.41], "Sc": [2.03, 2.04]}, "next_atom_beyond_those_A": 3.38, "Voronoi_volume_A3": 9.1, "Bader_charge_e": -1.15}, "top_over_its_two_ends_eV": {"r²SCAN": [0.03, 0.03]}, "top_over_the_lowest_form_eV": {"r²SCAN": 0.03}}, {"hop": 2, "between_forms": ["B", "A"], "atoms_that_move_A": [["H", 1.32]], "H_at_the_top": {"neighbours_A": {"Al": [1.73, 1.73], "Sc": [1.94]}, "next_atom_beyond_those_A": 2.43, "Voronoi_volume_A3": 10.1, "Bader_charge_e": -1.05}, "top_over_its_two_ends_eV": {"r²SCAN": [0.15, 0.16]}, "top_over_the_lowest_form_eV": {"r²SCAN": 0.16}}], "lowest_route_in_any_direction": {"hops_in_a_repeat": 5, "repeat_A": 4.09, "highest_hop": 2, "migration_barrier_eV": {"r²SCAN": 0.16, "PBEsol": 0.2, "RPBE": 0.14}}}], "at_the_boundary": [{"defect": "H as an interstitial", "searched": {"PET-MAD": {"starts": 75, "forms": 28, "paths": 606}, "r²SCAN": {"forms": 5, "paths": 6, "further_tops_looked_at": 15}}, "forms": [{"form": "A", "H": {"height_A": 0.94, "neighbours_A": {"Al": [1.79, 2.37], "Sc": [2.04, 2.07]}, "next_atom_beyond_those_A": 2.77, "Voronoi_volume_A3": 12.0}, "over_the_lowest_form_eV": {"r²SCAN": 0.0}}, {"form": "B", "H": {"height_A": 1.43, "neighbours_A": {"Al": [1.79, 2.3], "Sc": [2.06, 2.13]}, "next_atom_beyond_those_A": 2.82, "Voronoi_volume_A3": 12.1}, "over_the_lowest_form_eV": {"r²SCAN": 0.0}}, {"form": "C", "H": {"height_A": 0.69, "neighbours_A": {"Al": [1.81, 1.9, 2.23], "Sc": [2.19, 2.19]}, "next_atom_beyond_those_A": 2.95, "Voronoi_volume_A3": 10.4}, "over_the_lowest_form_eV": {"r²SCAN": 0.29}}, {"form": "D", "H": {"height_A": 1.52, "neighbours_A": {"Al": [1.82, 1.86], "Sc": [2.09, 2.1]}, "next_atom_beyond_those_A": 2.58, "Voronoi_volume_A3": 9.9}, "over_the_lowest_form_eV": {"r²SCAN": 0.3}}, {"form": "E", "H": {"height_A": 0.36, "neighbours_A": {"Al": [1.78, 1.83], "Sc": [2.12, 2.13]}, "next_atom_beyond_those_A": 2.62, "Voronoi_volume_A3": 10.0}, "over_the_lowest_form_eV": {"r²SCAN": 0.31}}], "main_hops": [{"hop": 1, "between_forms": ["B", "B"], "atoms_that_move_A": [["H", 1.15]], "H_at_the_top": {"height_A": 1.61, "neighbours_A": {"Sc": [2.01, 2.04], "Al": [2.17, 2.17]}, "next_atom_beyond_those_A": 2.63, "Voronoi_volume_A3": 12.1}, "top_over_its_two_ends_eV": {"r²SCAN": [0.09, 0.09]}, "top_over_the_lowest_form_eV": {"r²SCAN": 0.09}}, {"hop": 2, "between_forms": ["B", "C"], "atoms_that_move_A": [["H", 2.01]], "H_at_the_top": {"height_A": 0.73, "neighbours_A": {"Al": [1.72, 1.77], "Sc": [1.96]}, "next_atom_beyond_those_A": 2.49, "Voronoi_volume_A3": 11.9}, "top_over_its_two_ends_eV": {"r²SCAN": [0.4, 0.11]}, "top_over_the_lowest_form_eV": {"r²SCAN": 0.4}}, {"hop": 3, "between_forms": ["C", "D"], "atoms_that_move_A": [["H", 1.21]], "H_at_the_top": {"height_A": 1.07, "neighbours_A": {"Al": [1.8], "Sc": [2.05, 2.05]}, "next_atom_beyond_those_A": 2.34, "Voronoi_volume_A3": 9.9}, "top_over_its_two_ends_eV": {"r²SCAN": [0.11, 0.09]}, "top_over_the_lowest_form_eV": {"r²SCAN": 0.4}}, {"hop": 4, "between_forms": ["E", "D"], "atoms_that_move_A": [["H", 1.25]], "H_at_the_top": {"height_A": 0.92, "neighbours_A": {"Al": [1.92, 2.07, 2.26, 2.52], "Sc": [2.07, 2.07]}, "next_atom_beyond_those_A": 3.11, "Voronoi_volume_A3": 9.9}, "top_over_its_two_ends_eV": {"r²SCAN": [0.1, 0.1]}, "top_over_the_lowest_form_eV": {"r²SCAN": 0.41}}, {"hop": 5, "between_forms": ["A", "E"], "atoms_that_move_A": [["H", 2.03]], "H_at_the_top": {"height_A": 0.05, "neighbours_A": {"Al": [1.69, 1.72], "Sc": [1.89]}, "next_atom_beyond_those_A": 2.9, "Voronoi_volume_A3": 12.0}, "top_over_its_two_ends_eV": {"r²SCAN": [0.49, 0.18]}, "top_over_the_lowest_form_eV": {"r²SCAN": 0.49}}], "lowest_route_along_[001]": {"hops_in_a_repeat": 3, "repeat_A": {"[001]": 4.09, "[1-20]": 0.0}, "highest_hop": 2, "migration_barrier_eV": {"r²SCAN": 0.4, "PBEsol": 0.43, "RPBE": 0.38}}, "lowest_route_along_[1-20]": {"hops_in_a_repeat": 10, "repeat_A": {"[001]": 0.0, "[1-20]": 9.14}, "highest_hop": 5, "migration_barrier_eV": {"r²SCAN": 0.49, "PBEsol": 0.54, "RPBE": 0.47}}}], "result": {"in the perfect crystal": {"migration_barrier_eV": {"r²SCAN": 0.16, "PBEsol": 0.2, "RPBE": 0.14}}, "along [001]": {"migration_barrier_eV": {"r²SCAN": 0.4, "PBEsol": 0.43, "RPBE": 0.38}}, "along [1-20]": {"migration_barrier_eV": {"r²SCAN": 0.49, "PBEsol": 0.54, "RPBE": 0.47}}, "segregation_energy_eV_negative_if_bound": {"r²SCAN": -0.47, "PBEsol": -0.45, "RPBE": -0.45}, "easiest_top_over_the_lowest_state_in_the_perfect_crystal_eV": {"r²SCAN": -0.07, "PBEsol": -0.02, "RPBE": -0.07}, "easiest_direction_less_the_perfect_crystal_eV": {"r²SCAN": 0.24, "PBEsol": 0.23, "RPBE": 0.23}, "agreement": "The methods agree on the sign. In r²SCAN, PBEsol and RPBE the migration barrier is higher along the boundary. They span 0.01 eV, or 4% of the largest.", "with_the_segregation_energy_counted": {"about": "That difference plus the segregation energy is the change in the activation energy of the flux that this defect carries, while it's dilute and in equilibrium with the perfect crystal. A strongly bound one soon fills its sites, and then gains less. Another defect may carry more.", "easiest_direction_less_the_perfect_crystal_eV": {"r²SCAN": -0.23, "PBEsol": -0.22, "RPBE": -0.21}, "agreement": "The methods agree on the sign. In r²SCAN, PBEsol and RPBE that flux has a lower activation energy along the boundary. They span 0.02 eV, or 9% of the largest."}, "log10_rates": {"about": "The common logarithm of (kT/h) exp(−E/kT), per second, with that migration barrier as E. The prefactor is assumed, and entropies and correlation are left out, so it may be off by a few powers of ten. It's for a defect that is already there.", "at_100_C": {"easiest direction": {"r²SCAN": 7.5, "PBEsol": 7.1, "RPBE": 7.8, "spread": 0.7}, "perfect crystal": {"r²SCAN": 10.7, "PBEsol": 10.2, "RPBE": 11.0, "spread": 0.8}}, "at_400_C": {"easiest direction": {"r²SCAN": 10.2, "PBEsol": 9.9, "RPBE": 10.3, "spread": 0.4}, "perfect crystal": {"r²SCAN": 11.9, "PBEsol": 11.6, "RPBE": 12.1, "spread": 0.5}}}}, "structures": {"of": "H as an interstitial, at the boundary, relaxed in r²SCAN", "cell_A": [[12.2598, 0.0, 0.0], [0.0, 9.1379, 0.0], [0.0, 0.0, 26.415]], "boundary_at_z_A": 13.21, "symbols": "Al Sc Al Al Al Al Sc Al Al Sc Al Al Al Al Sc Al Al Sc Al Al Al Al Sc Al Al Al Sc Al Al Sc Al Al Al Al Sc Al Al Al Sc Al Al Sc Al Al Al Al Sc Al Al Sc Al Al Al Al Sc Al Al Sc Al Al Al Al Sc Al Al Al Sc Al Al Sc Al Al Al Al Sc Al Al Sc Al Al Al Al Sc Al Al Al Sc Al Al Sc Al Al Al Al Sc Al Al Sc Al Al Al Al Sc Al Al Sc Al Al Al Al Sc Al Al Al Sc Al Al Sc Al Al Al Al Sc Al Al Sc Al Al Al Al Sc Al Al Al Sc Al Al Sc Al Al Al Al Sc Al Al Sc Al Al Al Al Sc Al Al Sc Al Al Al Al Sc Al Al Al Sc Al Al Sc Al Al H", "lowest_form_A": [[2.04, 1.54, 0.22], [0.0, 8.48, 0.87], [2.04, 4.02, 1.26], [0.0, 2.27, 1.93], [0.0, 6.84, 24.49], [2.04, 8.59, 25.15], [0.0, 3.91, 25.54], [2.04, 6.11, 26.2], [6.13, 1.54, 0.22], [4.09, 8.48, 0.87], [6.13, 4.02, 1.26], [4.09, 2.27, 1.93], [4.09, 6.84, 24.49], [6.13, 8.59, 25.15], [4.09, 3.91, 25.54], [6.13, 6.11, 26.2], [10.22, 1.54, 0.22], [8.17, 8.48, 0.87], [10.22, 4.02, 1.26], [8.17, 2.27, 1.93], [8.17, 6.84, 24.49], [10.22, 8.59, 25.15], [8.17, 3.91, 25.54], [10.22, 6.11, 26.2], [2.05, 6.92, 2.26], [2.04, 0.46, 2.86], [-0.0, 5.03, 2.97], [-0.0, 7.79, 3.83], [2.04, 3.2, 3.88], [-0.0, 1.38, 4.74], [2.04, 5.92, 4.81], [2.04, 8.68, 5.65], [-0.0, 4.11, 5.7], [2.04, 2.28, 6.6], [-0.0, 6.85, 6.6], [-0.0, 0.45, 7.49], [2.04, 5.01, 7.56], [2.04, 7.77, 8.4], [-0.0, 3.18, 8.45], [2.04, 1.36, 9.32], [0.0, 5.9, 9.38], [-0.01, 8.67, 10.22], [2.04, 4.1, 10.35], [2.04, 6.78, 10.96], [-0.02, 2.28, 11.26], [2.03, 0.55, 11.93], [0.01, 5.21, 12.34], [1.95, 3.01, 12.98], [2.06, 7.61, 13.43], [-0.01, 0.66, 14.07], [2.01, 5.15, 14.47], [-0.02, 6.9, 15.13], [2.04, 2.23, 15.47], [2.05, 8.71, 16.07], [0.02, 4.14, 16.18], [0.0, 1.37, 17.04], [2.05, 5.97, 17.09], [0.01, 7.77, 17.95], [2.05, 3.24, 18.02], [2.04, 0.48, 18.86], [0.01, 5.04, 18.92], [2.04, 6.87, 19.81], [0.0, 2.3, 19.81], [0.0, 8.7, 20.71], [2.04, 4.13, 20.76], [2.04, 1.37, 21.6], [0.0, 5.96, 21.67], [2.04, 7.78, 22.53], [0.0, 3.23, 22.59], [0.0, 0.46, 23.44], [2.04, 5.03, 23.55], [2.04, 2.36, 24.16], [6.13, 6.92, 2.26], [6.13, 0.46, 2.86], [4.09, 5.02, 2.98], [4.08, 7.79, 3.83], [6.13, 3.2, 3.88], [4.08, 1.38, 4.75], [6.13, 5.92, 4.81], [6.13, 8.68, 5.65], [4.08, 4.11, 5.71], [6.13, 2.28, 6.6], [4.08, 6.85, 6.6], [4.08, 0.45, 7.5], [6.12, 5.01, 7.56], [6.12, 7.78, 8.4], [4.08, 3.18, 8.46], [6.13, 1.37, 9.32], [4.08, 5.91, 9.39], [4.08, 8.68, 10.24], [6.12, 4.1, 10.35], [6.12, 6.78, 10.97], [4.07, 2.3, 11.3], [6.13, 0.57, 11.94], [4.07, 5.19, 12.38], [6.15, 3.04, 13.0], [6.14, 7.64, 13.43], [4.08, 0.71, 14.07], [6.16, 5.17, 14.46], [4.11, 6.97, 15.15], [6.13, 2.24, 15.46], [6.14, 8.71, 16.07], [4.08, 4.16, 16.14], [4.09, 1.38, 17.04], [6.14, 5.97, 17.09], [4.09, 7.78, 17.97], [6.13, 3.24, 18.02], [6.14, 0.48, 18.86], [4.09, 5.05, 18.9], [6.13, 6.87, 19.81], [4.09, 2.3, 19.81], [4.09, 8.7, 20.71], [6.13, 4.13, 20.76], [6.13, 1.37, 21.6], [4.09, 5.97, 21.67], [6.13, 7.78, 22.53], [4.09, 3.24, 22.59], [4.09, 0.46, 23.44], [6.13, 5.03, 23.55], [6.13, 2.36, 24.16], [10.22, 6.92, 2.26], [10.22, 0.46, 2.86], [8.17, 5.02, 2.97], [8.17, 7.79, 3.83], [10.21, 3.2, 3.88], [8.17, 1.38, 4.74], [10.21, 5.92, 4.81], [10.21, 8.68, 5.65], [8.17, 4.11, 5.71], [10.21, 2.28, 6.6], [8.17, 6.85, 6.6], [8.17, 0.45, 7.5], [10.21, 5.02, 7.56], [10.21, 7.78, 8.39], [8.17, 3.18, 8.46], [10.21, 1.36, 9.31], [8.17, 5.91, 9.38], [8.17, 8.68, 10.24], [10.21, 4.1, 10.34], [10.22, 6.78, 10.95], [8.17, 2.3, 11.28], [10.21, 0.56, 11.93], [8.18, 5.22, 12.33], [10.21, 3.03, 12.99], [10.2, 7.61, 13.42], [8.18, 0.7, 14.07], [10.22, 5.14, 14.46], [8.18, 6.9, 15.13], [10.23, 2.24, 15.46], [10.22, 8.7, 16.07], [8.18, 4.14, 16.18], [8.18, 1.37, 17.04], [10.22, 5.96, 17.09], [8.18, 7.78, 17.95], [10.22, 3.23, 18.02], [10.22, 0.47, 18.86], [8.18, 5.04, 18.91], [10.22, 6.87, 19.81], [8.18, 2.3, 19.81], [8.18, 8.7, 20.71], [10.22, 4.13, 20.76], [10.22, 1.37, 21.6], [8.17, 5.96, 21.67], [10.22, 7.78, 22.53], [8.18, 3.23, 22.59], [8.18, 0.46, 23.44], [10.21, 5.03, 23.55], [10.22, 2.36, 24.16], [3.55, 4.3, 14.15]], "top_of_the_easiest_route_A": [[2.04, 1.54, 0.22], [0.0, 8.48, 0.87], [2.04, 4.02, 1.26], [0.0, 2.27, 1.93], [0.0, 6.84, 24.49], [2.04, 8.59, 25.15], [0.0, 3.91, 25.54], [2.04, 6.11, 26.2], [6.13, 1.54, 0.22], [4.09, 8.48, 0.87], [6.13, 4.02, 1.26], [4.09, 2.27, 1.93], [4.09, 6.84, 24.49], [6.13, 8.59, 25.15], [4.09, 3.91, 25.54], [6.13, 6.11, 26.2], [10.22, 1.54, 0.22], [8.17, 8.48, 0.87], [10.22, 4.02, 1.26], [8.17, 2.27, 1.93], [8.17, 6.84, 24.49], [10.22, 8.59, 25.15], [8.17, 3.91, 25.54], [10.22, 6.11, 26.2], [2.04, 6.93, 2.25], [2.04, 0.46, 2.86], [-0.0, 5.03, 2.97], [-0.0, 7.8, 3.82], [2.04, 3.2, 3.88], [-0.0, 1.39, 4.74], [2.04, 5.93, 4.81], [2.04, 8.69, 5.64], [-0.0, 4.12, 5.7], [2.04, 2.29, 6.6], [-0.0, 6.86, 6.6], [-0.0, 0.47, 7.49], [2.04, 5.03, 7.55], [2.04, 7.79, 8.39], [-0.0, 3.19, 8.45], [2.04, 1.38, 9.32], [-0.01, 5.93, 9.37], [-0.0, 8.69, 10.22], [2.04, 4.12, 10.34], [2.04, 6.79, 10.94], [-0.01, 2.31, 11.26], [2.03, 0.56, 11.94], [-0.01, 5.25, 12.32], [2.02, 3.03, 12.98], [2.06, 7.59, 13.42], [0.03, 0.6, 14.12], [2.04, 5.12, 14.48], [0.01, 6.86, 15.14], [2.04, 2.23, 15.47], [2.06, 8.68, 16.08], [0.01, 4.14, 16.23], [0.01, 1.35, 17.05], [2.05, 5.95, 17.1], [0.0, 7.76, 17.96], [2.05, 3.22, 18.03], [2.05, 0.46, 18.86], [0.01, 5.04, 18.94], [2.05, 6.86, 19.82], [0.0, 2.29, 19.82], [0.0, 8.68, 20.71], [2.05, 4.12, 20.78], [2.05, 1.36, 21.61], [0.0, 5.96, 21.68], [2.04, 7.77, 22.54], [0.0, 3.23, 22.59], [0.0, 0.46, 23.44], [2.04, 5.03, 23.56], [2.04, 2.36, 24.16], [6.13, 6.93, 2.25], [6.13, 0.46, 2.86], [4.09, 5.03, 2.97], [4.08, 7.8, 3.82], [6.13, 3.2, 3.88], [4.08, 1.39, 4.74], [6.13, 5.93, 4.81], [6.12, 8.69, 5.64], [4.08, 4.12, 5.7], [6.12, 2.29, 6.6], [4.08, 6.86, 6.6], [4.08, 0.47, 7.49], [6.12, 5.03, 7.55], [6.12, 7.79, 8.38], [4.08, 3.19, 8.46], [6.12, 1.38, 9.32], [4.08, 5.92, 9.37], [4.08, 8.69, 10.23], [6.12, 4.12, 10.34], [6.12, 6.8, 10.95], [4.08, 2.3, 11.28], [6.12, 0.55, 11.94], [4.08, 5.23, 12.34], [6.12, 3.03, 12.99], [6.12, 7.59, 13.42], [4.08, 0.66, 14.08], [6.13, 5.12, 14.48], [4.09, 6.86, 15.14], [6.12, 2.22, 15.46], [6.12, 8.68, 16.07], [4.09, 4.12, 16.19], [4.09, 1.35, 17.04], [6.13, 5.94, 17.09], [4.09, 7.76, 17.96], [6.13, 3.21, 18.02], [6.13, 0.46, 18.86], [4.09, 5.03, 18.92], [6.13, 6.86, 19.81], [4.09, 2.29, 19.82], [4.09, 8.68, 20.71], [6.13, 4.12, 20.77], [6.13, 1.36, 21.61], [4.09, 5.96, 21.67], [6.13, 7.77, 22.54], [4.09, 3.22, 22.59], [4.09, 0.46, 23.44], [6.13, 5.03, 23.56], [6.13, 2.36, 24.16], [10.22, 6.93, 2.25], [10.22, 0.46, 2.86], [8.17, 5.03, 2.97], [8.17, 7.8, 3.82], [10.21, 3.2, 3.88], [8.17, 1.39, 4.74], [10.21, 5.93, 4.8], [10.21, 8.69, 5.64], [8.17, 4.12, 5.7], [10.21, 2.29, 6.6], [8.17, 6.86, 6.59], [8.17, 0.47, 7.49], [10.21, 5.03, 7.54], [10.21, 7.79, 8.38], [8.17, 3.19, 8.46], [10.21, 1.38, 9.31], [8.16, 5.93, 9.37], [8.16, 8.69, 10.21], [10.21, 4.15, 10.3], [10.21, 6.82, 10.95], [8.17, 2.3, 11.28], [10.21, 0.56, 11.91], [8.16, 5.26, 12.32], [10.19, 3.13, 12.86], [10.22, 7.61, 13.43], [8.13, 0.62, 14.09], [10.24, 5.11, 14.49], [8.17, 6.85, 15.13], [10.23, 2.26, 15.51], [10.22, 8.69, 16.08], [8.19, 4.1, 16.18], [8.16, 1.34, 17.04], [10.22, 5.95, 17.1], [8.17, 7.76, 17.95], [10.22, 3.24, 18.06], [10.22, 0.46, 18.86], [8.17, 5.03, 18.92], [10.22, 6.86, 19.82], [8.17, 2.29, 19.81], [8.18, 8.68, 20.71], [10.22, 4.12, 20.78], [10.22, 1.36, 21.61], [8.17, 5.96, 21.68], [10.22, 7.77, 22.54], [8.18, 3.23, 22.59], [8.17, 0.46, 23.44], [10.21, 5.03, 23.56], [10.22, 2.36, 24.16], [10.8, 1.87, 13.94]]}, "run_times": ["search for forms and paths on the learned potential PET-MAD (169 atoms): 4,809 s on 16 vCPUs (Intel Xeon).", "r²SCAN relaxations of forms, paths and saddles in the DFT code, 24 runs (109 to 169 atoms): 111 to 3,817 s each on 8 vCPUs (AMD EPYC, Intel Xeon).", "search for forms and paths on the learned potential PET-MAD, 9 runs (109 to 169 atoms): 3 to 908 s each on 8 vCPUs (AMD EPYC, Intel Xeon).", "r²SCAN single point, with a search for lower electronic states, in the DFT code, 10 runs (169 atoms): 33 to 53 s each on one H100.", "PBEsol stresses of the perfect crystal, for its lattice, in the DFT code (4 atoms): 5 s on 16 vCPUs (AMD EPYC).", "PBEsol single point, with a search for lower electronic states, in the DFT code, 4 runs (169 atoms): 23 to 36 s each on one H100.", "RPBE stresses of the perfect crystal, for its lattice, in the DFT code (4 atoms): 5 s on 16 vCPUs (AMD EPYC).", "RPBE single point, with a search for lower electronic states, in the DFT code, 4 runs (169 atoms): 23 to 33 s each on one H100.", "r²SCAN single point, with a search for lower electronic states, in the DFT code (168 atoms): 1,268 s on 16 vCPUs (Intel Xeon).", "PBEsol single point, with a search for lower electronic states, in the DFT code (168 atoms): 401 s on 16 vCPUs (Intel Xeon).", "RPBE single point, with a search for lower electronic states, in the DFT code (168 atoms): 445 s on 16 vCPUs (AMD EPYC).", "r²SCAN single point, with a search for lower electronic states, in the DFT code, 5 runs (108 to 109 atoms): 245 to 808 s each on 8 vCPUs (AMD EPYC, Intel Xeon).", "PBEsol single point, with a search for lower electronic states, in the DFT code, 4 runs (108 to 109 atoms): 77 to 115 s each on 8 vCPUs (AMD EPYC).", "RPBE single point, with a search for lower electronic states, in the DFT code, 4 runs (108 to 109 atoms): 118 to 518 s each on 8 vCPUs (AMD EPYC, Intel Xeon)."]}